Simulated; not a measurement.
{"material": "Pnnm NiSb₂(010) on P-1 HfZrO₄(001) [baddeleyite (001)]", "family": "metals on semiconductors and insulators", "design": {"substrate": "HfZrO4", "film": "NiSb2", "fit": 1}, "method": "One abrupt interface between two stoichiometric slabs in vacuum, at 0 K, with the film strained to the substrate. Indices are on the axes of each space group's standard setting. Each crystal was relaxed beforehand in r²SCAN+rVV10 in VASP. The learned potential PET-MAD ranked its faces and endings, and with D3 chose the arrangement, and but for magnetic metals and some other magnets set the film's thinning and inner displacements and each slab's far face, which DFT holds as they are. r²SCAN+rVV10 in our DFT code (PAW, 480 eV, dipole correction) relaxed up to 6 Å on each side of the interface, and the same atoms of each slab alone, for up to three pairs of endings. The values are those of the pair with the highest work of separation less the cost of its two cuts, which is the potential's less what the bare slabs gain in DFT. Band edges are those of the unstrained bulk crystals in HSE06, plus any spin–orbit shift from r²SCAN in VASP, lined up by the atoms' potentials in each slab's middle, and followed to the interface along any field there.", "check_against_measurements": {"summary": "The barriers were compared with published measurements on 249 pairs, whatever face was measured and with a pair's two barriers related by its measured gap, and were 0.45 eV off for electrons and 0.53 for holes (root mean square), with the largest misses on wide gaps. Their differences between two substrates under one metal beat predicting none, though for electrons only narrowly without the gaps of over 5 eV, but those between two metals on one substrate didn't: they were 0.44 eV off against 0.38, though 70% of those measured at 0.2 eV or more had the right sign. The works were compared with those of 62 pairs, mostly from liquid drops on ceramics or glass and then raised by 28% (the median by which the solid metals' calculated surface energies exceed their liquids' measured surface tensions), and were 0.76 J/m² too high on average, most of all on nitrides, SiC and diamond, and their differences were worse than predicting none (1.04 against 0.54 J/m²). The dipole is unchecked. Where two metals' barriers were calculated to differ by 0.65 eV or more, the measured difference was typically a third of that, so a ranking of metals is the calculation's, and may not hold in real contacts. The 25 electron barriers that were calculated at 0.6 eV or less, with 1.5 eV or more for holes, were 0.5 eV too low on average. About a fifth of the library was added after this comparison: most of its magnets, ordered alloys and semimetals, every crystal of over 24 atoms, and those with Pr, Nd or a noble gas. Eleven electron barriers with those metals, seven of them Cr's, were then 0.77 eV off, or 0.43 without Cr on BN, which was 2.2 eV too low. Three more were stopped unfinished.", "properties": {"electron barrier": {"bar": "missed, with an error in a change of substrate of 0.63 eV, against a bar of 0.40 and 1.31 for predicting no change", "least_change_taken_as_resolved": "0.65 eV"}, "hole barrier": {"bar": "missed, with an error in a change of substrate of 0.80 eV, against a bar of 0.40 and 1.71 for predicting no change", "least_change_taken_as_resolved": "0.8 eV"}}, "failed": {"a barrier's change between two metals on one substrate": "an error of 0.44 eV, against a bar of 0.40 and 0.38 for predicting no change", "work of separation": "an error in a change of 1.04 J/m², against a bar of 0.45 and 0.54 for predicting no change"}}, "known_limit": "Against measurements of liquid metals on crystals with a gap, this method's works of separation did worse than predicting no change. They are those of ideal, clean faces, and can be many times the measured ones, above all on diamond, SiC and nitrides.", "warnings": ["HfZrO₄ is a small ordered cell, which stands for a crystal whose mixed atoms are usually disordered. Its gap and band edges may differ from a random one's by a few tenths of an eV.", "Nothing tests how far the two crystals would react in time, or whether this interface could be grown. Other faces, endings or oxygen contents can give very different values."], "caution": "Some of these results are doubtful; see the notes after them.", "substrate": {"formula": "HfZrO4", "space_group": "P-1", "lattice_lengths_A": [5.118, 5.194, 5.295], "face": "(001)", "cells_in_the_ending": 1, "outer_planes_before_relaxing": "O, ZrO at 0.8 Å, HfO at 1.6 Å, O₂ at 2.5 Å (the cut goes through a plane of O₂, and leaves it partly filled, with O)", "on_the_relaxed_bare_face": "each element's outermost atom lies at a depth of 0.0 Å for O, 0.9 Å for Zr and 1.2 Å for Hf", "hse06_gap_eV": 5.37, "r2scan_rvv10_gap_without_spin_orbit_coupling_eV": 4.29, "spin_orbit_coupling_included": true, "bare_ionisation_energy_eV": 8.3, "bare_electron_affinity_eV": 2.93}, "film": {"formula": "NiSb2", "space_group": "Pnnm", "lattice_lengths_A": [5.172, 6.294, 3.848], "face": "(010)", "cells_in_the_ending": 1, "outer_planes_before_relaxing": "Sb, Ni at 0.9 Å, Sb at 1.8 Å", "on_the_relaxed_bare_face": "each element's outermost atom lies at a depth of 0.0 Å for Sb and 1.1 Å for Ni", "note": "The lattice lengths are the unstrained crystal's, and the bare levels the strained film's.", "bare_work_function_eV": 4.71}, "fit": "4 cells of NiSb₂(010) on 3 of HfZrO₄(001), with [100] along [010], in 79.7 Å² and 192 atoms; the film is strained by +0.4% and −0.3% in the plane and +0.0% along its normal", "values": {"electron_barrier_eV": 1.52, "hole_barrier_eV": 3.85, "work_of_separation_J_per_m2": 0.59, "shortest_distance_across_A": 2.14, "interface_dipole_eV": 0.26}, "standard_errors": {}, "definitions": {"electron_barrier_eV": "The substrate's conduction edge less the Fermi level.", "hole_barrier_eV": "The Fermi level less the substrate's valence edge.", "work_of_separation_J_per_m2": "The energy to part the interface into two relaxed slabs, with the film still strained.", "shortest_distance_across_A": "The shortest distance between an atom of the substrate and one of the film.", "interface_dipole_eV": "How far joining raises the film's levels against the substrate's, from where a common vacuum level puts them."}, "search": ["the learned potential PET-MAD, with D3's dispersion, relaxed 32 placings of 2 pairs of endings, and has a work of separation of 0.68 J/m² for this one", "HfZrO₄ ends, before relaxing and in one cell of its face, in O, ZrO at 0.8 Å, HfO at 1.6 Å, O₂ at 2.5 Å (the cut goes through a plane of O₂, and leaves it partly filled, with O)", "NiSb₂ ends, before relaxing and in one cell of its face, in Sb, Ni at 0.9 Å, Sb at 1.8 Å", "HfZrO₄'s indices are on its ordered cell's axes, and its (001) is the (001) face of its parent baddeleyite"], "other_endings": ["in the same DFT with HfZrO₄ ending in O, HfO at 0.8 Å, ZrO at 1.5 Å, O₂ at 2.5 Å (the cut goes through a plane of O₂, and leaves it partly filled, with O), which ranks 0.05 J/m² behind: electron barrier 1.57 eV, hole barrier 3.79 eV, dipole +0.15 eV and work of separation 0.59 J/m², with a bare ionisation energy of 8.36 eV for HfZrO₄ and Sb–O nearest across (its joined cell's furthest atom, of O, moved 0.52 Å)"], "bonding": "shortest distance across 2.14 Å (Sb–O, the film's atom first); contacts within 1.17 times their covalent radii and 0.7 Å of both atoms' shortest: Sb–O 2.5 per nm² at 2.14–2.16 Å, Sb–Zr 2.5 per nm² at 2.98–3.10 Å, Sb–Hf 1.3 per nm² at 3.46 Å, Ni–Zr 1.3 per nm² at 3.47 Å", "structure": {"cell_A": [[0.012, 5.194, 0.0], [-15.355, 0.0, 0.0], [0.0, 0.0, 48.0]], "symbols": "O O Zr Hf O O O O Hf Zr O O O O Zr Hf O O O O Hf Zr O O O O Zr Hf O O O O Hf Zr O O O O Zr Hf O O O O Hf Zr O O O O Zr Hf O O O O Hf Zr O O O O Zr Hf O O O O Hf Zr O O O O Zr Hf O O O O Hf Zr O O O O Zr Hf O O O O Hf Zr O O O O Zr Hf O O O O Hf Zr O O O O Zr Hf O O O O Hf Zr O O O O Zr Hf O O O O Hf Zr O O O O Zr Hf O O O O Hf Zr O O Sb Ni Sb Sb Ni Sb Sb Ni Sb Sb Ni Sb Sb Ni Sb Sb Ni Sb Sb Ni Sb Sb Ni Sb Sb Ni Sb Sb Ni Sb Sb Ni Sb Sb Ni Sb Sb Ni Sb Sb Ni Sb Sb Ni Sb Sb Ni Sb", "substrate_atoms": 144, "positions_from_the_learned_potential_A": [[-7.43, 3.72, 7.31], [-5.13, 1.07, 7.65], [-8.67, 5.01, 8.2], [-6.3, 2.48, 8.48], [-9.88, 3.68, 8.97], [-7.87, 1.36, 9.37], [-7.49, 4.0, 9.88], [-5.55, 1.72, 10.41], [-8.97, 2.86, 10.79], [-6.73, 0.26, 11.17], [-10.17, 4.31, 11.53], [-8.32, 1.36, 12.13], [-7.84, 3.86, 12.44], [-6.02, 0.89, 13.12], [-9.4, 5.0, 13.4], [-7.19, 2.41, 13.83], [-5.46, 3.48, 14.1], [-8.75, 1.3, 14.81], [-8.26, 3.94, 15.02], [-6.43, 1.76, 15.73], [-9.82, 2.83, 16.0], [-7.61, 0.24, 16.43], [-5.87, 4.34, 16.71], [-9.19, 1.37, 17.42], [-8.68, 3.86, 17.64], [-6.88, 0.88, 18.35], [-5.14, 4.99, 18.62], [-8.05, 2.4, 19.05], [-6.32, 3.47, 19.33], [-9.62, 1.28, 20.03], [-9.12, 3.93, 20.25], [-7.29, 1.75, 20.95], [-5.57, 2.82, 21.23], [-8.47, 0.23, 21.66], [-6.73, 4.33, 21.93], [-10.04, 1.35, 22.64], [-9.56, 3.86, 22.92], [-7.74, 0.85, 23.58], [-6.01, 4.97, 23.85], [-8.9, 2.37, 24.24], [-7.13, 3.4, 24.49], [-5.31, 1.24, 25.21], [-10.01, 3.9, 25.64], [-8.11, 1.72, 26.13], [-6.46, 2.82, 26.45], [-9.22, 0.24, 26.83], [-7.48, 4.38, 27.09], [-5.43, 1.64, 27.73], [-2.31, 3.72, 7.31], [-0.01, 1.07, 7.65], [-3.55, 5.01, 8.2], [-1.18, 2.48, 8.48], [-4.76, 3.68, 8.97], [-2.76, 1.36, 9.37], [-2.37, 4.0, 9.88], [-0.43, 1.72, 10.41], [-3.85, 2.86, 10.79], [-1.61, 0.26, 11.17], [-5.05, 4.31, 11.53], [-3.2, 1.36, 12.13], [-2.72, 3.86, 12.44], [-0.9, 0.89, 13.12], [-4.28, 5.0, 13.4], [-2.07, 2.41, 13.83], [-0.34, 3.48, 14.1], [-3.63, 1.3, 14.81], [-3.14, 3.94, 15.02], [-1.31, 1.76, 15.73], [-4.7, 2.83, 16.0], [-2.49, 0.24, 16.43], [-0.75, 4.34, 16.71], [-4.07, 1.37, 17.42], [-3.56, 3.86, 17.64], [-1.76, 0.88, 18.35], [-0.02, 4.99, 18.62], [-2.93, 2.4, 19.05], [-1.21, 3.47, 19.33], [-4.5, 1.28, 20.03], [-4.0, 3.93, 20.25], [-2.18, 1.75, 20.95], [-0.45, 2.82, 21.23], [-3.36, 0.23, 21.66], [-1.62, 4.33, 21.93], [-4.92, 1.35, 22.65], [-4.42, 3.85, 22.92], [-2.59, 0.91, 23.57], [-0.91, 4.97, 23.86], [-3.81, 2.37, 24.27], [-2.09, 3.48, 24.63], [-0.19, 1.24, 25.23], [-4.82, 3.91, 25.65], [-2.93, 1.56, 26.18], [-1.32, 2.7, 26.47], [-4.26, 0.29, 26.94], [-2.3, 4.2, 27.47], [-0.26, 1.61, 27.79], [-12.54, 3.72, 7.31], [-10.25, 1.07, 7.65], [-13.79, 5.01, 8.2], [-11.42, 2.48, 8.48], [-15.0, 3.68, 8.97], [-12.99, 1.36, 9.37], [-12.6, 4.0, 9.88], [-10.67, 1.72, 10.41], [-14.09, 2.86, 10.79], [-11.85, 0.26, 11.17], [-15.29, 4.31, 11.53], [-13.44, 1.36, 12.13], [-12.96, 3.86, 12.44], [-11.14, 0.89, 13.12], [-14.52, 5.0, 13.4], [-12.31, 2.41, 13.83], [-10.58, 3.48, 14.1], [-13.87, 1.3, 14.81], [-13.38, 3.94, 15.02], [-11.55, 1.76, 15.73], [-14.94, 2.83, 16.0], [-12.73, 0.24, 16.43], [-10.99, 4.34, 16.71], [-14.31, 1.37, 17.42], [-13.8, 3.86, 17.64], [-12.0, 0.88, 18.35], [-10.26, 4.99, 18.62], [-13.17, 2.4, 19.05], [-11.44, 3.47, 19.33], [-14.73, 1.28, 20.03], [-14.24, 3.93, 20.25], [-12.41, 1.75, 20.95], [-10.68, 2.82, 21.23], [-13.59, 0.23, 21.66], [-11.85, 4.33, 21.93], [-15.16, 1.35, 22.65], [-14.67, 3.85, 22.94], [-12.83, 0.92, 23.55], [-11.14, 4.96, 23.87], [-14.02, 2.37, 24.27], [-12.36, 3.51, 24.66], [-10.45, 1.26, 25.19], [-15.1, 3.9, 25.68], [-13.15, 1.52, 26.16], [-11.52, 2.69, 26.51], [-14.43, 0.26, 26.91], [-12.73, 4.1, 27.48], [-10.52, 1.56, 27.77], [-7.44, 1.92, 40.69], [-5.52, 3.11, 39.59], [-7.44, 4.69, 39.07], [-5.53, 1.9, 37.47], [-7.45, 0.46, 36.63], [-5.52, 4.2, 35.76], [-7.43, 1.6, 34.39], [-5.51, 3.04, 33.51], [-7.43, 4.48, 32.72], [-5.52, 2.01, 31.12], [-7.44, 0.48, 30.58], [-5.55, 4.4, 29.53], [-3.6, 1.92, 40.69], [-1.68, 3.11, 39.59], [-3.6, 4.69, 39.07], [-1.69, 1.9, 37.47], [-3.61, 0.46, 36.63], [-1.68, 4.2, 35.76], [-3.59, 1.61, 34.37], [-1.67, 3.06, 33.45], [-3.61, 4.5, 32.68], [-1.7, 1.96, 31.11], [-3.64, 0.48, 30.52], [-1.81, 4.4, 29.52], [-15.12, 1.92, 40.69], [-13.2, 3.11, 39.59], [-15.12, 4.69, 39.07], [-13.2, 1.9, 37.47], [-15.12, 0.46, 36.63], [-13.19, 4.2, 35.76], [-15.13, 1.59, 34.33], [-13.23, 3.07, 33.46], [-15.13, 4.53, 32.54], [-13.22, 1.96, 31.14], [-15.11, 0.48, 30.22], [-13.03, 4.38, 29.57], [-11.28, 1.92, 40.69], [-9.36, 3.11, 39.59], [-11.28, 4.69, 39.07], [-9.36, 1.9, 37.47], [-11.28, 0.46, 36.63], [-9.35, 4.2, 35.76], [-11.3, 1.62, 34.39], [-9.35, 3.05, 33.52], [-11.27, 4.5, 32.73], [-9.33, 2.0, 31.17], [-11.26, 0.51, 30.6], [-9.37, 4.4, 29.62]], "relaxed_positions_A": [[-7.43, 3.72, 7.31], [-5.13, 1.07, 7.65], [-8.67, 5.01, 8.2], [-6.3, 2.48, 8.48], [-9.88, 3.68, 8.97], [-7.87, 1.36, 9.37], [-7.49, 4.0, 9.88], [-5.55, 1.72, 10.41], [-8.97, 2.86, 10.79], [-6.73, 0.26, 11.17], [-10.17, 4.31, 11.53], [-8.32, 1.36, 12.13], [-7.84, 3.86, 12.44], [-6.02, 0.89, 13.12], [-9.4, 5.0, 13.4], [-7.19, 2.41, 13.83], [-5.46, 3.48, 14.1], [-8.75, 1.3, 14.81], [-8.26, 3.94, 15.02], [-6.43, 1.76, 15.73], [-9.82, 2.83, 16.0], [-7.61, 0.24, 16.43], [-5.87, 4.34, 16.71], [-9.19, 1.37, 17.42], [-8.68, 3.86, 17.64], [-6.88, 0.88, 18.35], [-5.14, 4.99, 18.62], [-8.05, 2.4, 19.05], [-6.32, 3.47, 19.33], [-9.62, 1.28, 20.03], [-9.12, 3.93, 20.25], [-7.29, 1.75, 20.95], [-5.57, 2.82, 21.23], [-8.47, 0.23, 21.66], [-6.73, 4.33, 21.93], [-10.03, 1.37, 22.62], [-9.56, 3.87, 22.9], [-7.76, 0.83, 23.59], [-6.01, 4.96, 23.87], [-8.88, 2.39, 24.25], [-7.09, 3.37, 24.45], [-5.3, 1.24, 25.2], [-10.01, 3.91, 25.6], [-8.12, 1.79, 26.15], [-6.44, 2.83, 26.47], [-9.22, 0.25, 26.81], [-7.47, 4.43, 26.98], [-5.43, 1.6, 27.72], [-2.31, 3.72, 7.31], [-0.01, 1.07, 7.65], [-3.55, 5.01, 8.2], [-1.18, 2.48, 8.48], [-4.76, 3.68, 8.97], [-2.76, 1.36, 9.37], [-2.37, 4.0, 9.88], [-0.43, 1.72, 10.41], [-3.85, 2.86, 10.79], [-1.61, 0.26, 11.17], [-5.05, 4.31, 11.53], [-3.2, 1.36, 12.13], [-2.72, 3.86, 12.44], [-0.9, 0.89, 13.12], [-4.28, 5.0, 13.4], [-2.07, 2.41, 13.83], [-0.34, 3.48, 14.1], [-3.63, 1.3, 14.81], [-3.14, 3.94, 15.02], [-1.31, 1.76, 15.73], [-4.7, 2.83, 16.0], [-2.49, 0.24, 16.43], [-0.75, 4.34, 16.71], [-4.07, 1.37, 17.42], [-3.56, 3.86, 17.64], [-1.76, 0.88, 18.35], [-0.02, 4.99, 18.62], [-2.93, 2.4, 19.05], [-1.21, 3.47, 19.33], [-4.5, 1.28, 20.03], [-4.0, 3.93, 20.25], [-2.18, 1.75, 20.95], [-0.45, 2.82, 21.23], [-3.36, 0.23, 21.66], [-1.62, 4.33, 21.93], [-4.92, 1.35, 22.63], [-4.41, 3.85, 22.89], [-2.59, 0.91, 23.54], [-0.9, 4.97, 23.87], [-3.8, 2.37, 24.27], [-2.08, 3.48, 24.6], [-0.17, 1.25, 25.2], [-4.8, 3.9, 25.61], [-2.92, 1.56, 26.15], [-1.32, 2.71, 26.47], [-4.24, 0.27, 26.93], [-2.32, 4.18, 27.47], [-0.25, 1.64, 27.75], [-12.54, 3.72, 7.31], [-10.25, 1.07, 7.65], [-13.79, 5.01, 8.2], [-11.42, 2.48, 8.48], [-15.0, 3.68, 8.97], [-12.99, 1.36, 9.37], [-12.6, 4.0, 9.88], [-10.67, 1.72, 10.41], [-14.09, 2.86, 10.79], [-11.85, 0.26, 11.17], [-15.29, 4.31, 11.53], [-13.44, 1.36, 12.13], [-12.96, 3.86, 12.44], [-11.14, 0.89, 13.12], [-14.52, 5.0, 13.4], [-12.31, 2.41, 13.83], [-10.58, 3.48, 14.1], [-13.87, 1.3, 14.81], [-13.38, 3.94, 15.02], [-11.55, 1.76, 15.73], [-14.94, 2.83, 16.0], [-12.73, 0.24, 16.43], [-10.99, 4.34, 16.71], [-14.31, 1.37, 17.42], [-13.8, 3.86, 17.64], [-12.0, 0.88, 18.35], [-10.26, 4.99, 18.62], [-13.17, 2.4, 19.05], [-11.44, 3.47, 19.33], [-14.73, 1.28, 20.03], [-14.24, 3.93, 20.25], [-12.41, 1.75, 20.95], [-10.68, 2.82, 21.23], [-13.59, 0.23, 21.66], [-11.85, 4.33, 21.93], [-15.16, 1.36, 22.63], [-14.67, 3.86, 22.92], [-12.83, 0.93, 23.53], [-11.14, 4.97, 23.87], [-14.01, 2.38, 24.28], [-12.36, 3.53, 24.64], [-10.44, 1.27, 25.17], [-15.1, 3.91, 25.66], [-13.13, 1.54, 26.14], [-11.51, 2.71, 26.53], [-14.42, 0.27, 26.91], [-12.78, 4.09, 27.48], [-10.54, 1.55, 27.74], [-7.48, 1.86, 40.74], [-5.56, 3.05, 39.63], [-7.48, 4.63, 39.11], [-5.57, 1.84, 37.51], [-7.49, 0.4, 36.67], [-5.56, 4.14, 35.8], [-7.47, 1.53, 34.43], [-5.56, 2.98, 33.55], [-7.47, 4.44, 32.72], [-5.59, 1.96, 31.14], [-7.49, 0.42, 30.56], [-5.6, 4.35, 29.47], [-3.64, 1.86, 40.74], [-1.72, 3.05, 39.63], [-3.64, 4.63, 39.11], [-1.73, 1.84, 37.51], [-3.65, 0.4, 36.67], [-1.72, 4.14, 35.8], [-3.64, 1.53, 34.41], [-1.72, 2.99, 33.51], [-3.66, 4.43, 32.69], [-1.74, 1.91, 31.12], [-3.71, 0.43, 30.52], [-1.85, 4.41, 29.54], [-15.16, 1.86, 40.74], [-13.24, 3.05, 39.63], [-15.16, 4.63, 39.11], [-13.24, 1.84, 37.51], [-15.16, 0.4, 36.67], [-13.23, 4.14, 35.8], [-15.17, 1.51, 34.37], [-13.26, 2.99, 33.53], [-15.16, 4.43, 32.59], [-13.26, 1.89, 31.18], [-15.15, 0.4, 30.3], [-13.07, 4.35, 29.6], [-11.32, 1.86, 40.74], [-9.4, 3.05, 39.63], [-11.32, 4.63, 39.11], [-9.4, 1.84, 37.51], [-11.32, 0.4, 36.67], [-9.39, 4.14, 35.8], [-11.32, 1.54, 34.42], [-9.38, 2.98, 33.56], [-11.29, 4.42, 32.75], [-9.37, 1.94, 31.18], [-11.29, 0.46, 30.63], [-9.43, 4.34, 29.56]], "largest_force_eV_per_A": 0.04}, "notes_on_the_results": {"warnings": ["HfZrO₄'s bare levels, and so the dipole, are those of its partly filled plane, and may be far from a real surface's. So may the line-up, where the crystals hardly bond."]}, "run_times": ["structure search with the learned potential PET-MAD and D3 (192 atoms): 348 s on 16 vCPUs (AMD EPYC).", "r²SCAN+rVV10 potentials and edges of a bulk crystal in our DFT code (12 atoms): 6 s on 16 vCPUs (AMD EPYC).", "HSE06 band edges of a bulk crystal in our DFT code (12 atoms): 9 s on 16 vCPUs (AMD EPYC).", "r²SCAN+rVV10 relaxation of a slab in our DFT code, 5 runs (48 to 192 atoms): 78 to 2,277 s each on 16 vCPUs (AMD EPYC, Intel Xeon).", "r²SCAN+rVV10 single point of a slab in our DFT code, 5 runs (48 to 192 atoms): 57 to 449 s each on 16 vCPUs (AMD EPYC, Intel Xeon)."]}